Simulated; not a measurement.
{"material": "Pm-3n Nb₃Te(100) on P-4m2 AlInP₂(100) [zincblende (110)]", "family": "metals on semiconductors and insulators", "design": {"substrate": "AlInP2", "film": "Nb3Te", "fit": 1}, "method": "One abrupt interface between two stoichiometric slabs in vacuum, at 0 K, with the film strained to the substrate. Indices are on the axes of each space group's standard setting. Each crystal was relaxed beforehand in r²SCAN+rVV10 in VASP. The learned potential PET-MAD ranked its faces and endings, and with D3 chose the arrangement, and but for magnetic metals and some other magnets set the film's thinning and inner displacements and each slab's far face, which DFT holds as they are. r²SCAN+rVV10 in our DFT code (PAW, 480 eV, dipole correction) relaxed up to 6 Å on each side of the interface, and the same atoms of each slab alone, for up to three pairs of endings. The values are those of the pair with the highest work of separation less the cost of its two cuts, which is the potential's less what the bare slabs gain in DFT. Band edges are those of the unstrained bulk crystals in HSE06, plus any spin–orbit shift from r²SCAN in VASP, lined up by the atoms' potentials in each slab's middle, and followed to the interface along any field there.", "check_against_measurements": {"summary": "The barriers were compared with published measurements on 249 pairs, whatever face was measured and with a pair's two barriers related by its measured gap, and were 0.45 eV off for electrons and 0.53 for holes (root mean square), with the largest misses on wide gaps. Their differences between two substrates under one metal beat predicting none, though for electrons only narrowly without the gaps of over 5 eV, but those between two metals on one substrate didn't: they were 0.44 eV off against 0.38, though 70% of those measured at 0.2 eV or more had the right sign. The works were compared with those of 62 pairs, mostly from liquid drops on ceramics or glass and then raised by 28% (the median by which the solid metals' calculated surface energies exceed their liquids' measured surface tensions), and were 0.76 J/m² too high on average, most of all on nitrides, SiC and diamond, and their differences were worse than predicting none (1.04 against 0.54 J/m²). The dipole is unchecked. Where two metals' barriers were calculated to differ by 0.65 eV or more, the measured difference was typically a third of that, so a ranking of metals is the calculation's, and may not hold in real contacts. The 25 electron barriers that were calculated at 0.6 eV or less, with 1.5 eV or more for holes, were 0.5 eV too low on average. About a fifth of the library was added after this comparison: most of its magnets, ordered alloys and semimetals, every crystal of over 24 atoms, and those with Pr, Nd or a noble gas. Eleven electron barriers with those metals, seven of them Cr's, were then 0.77 eV off, or 0.43 without Cr on BN, which was 2.2 eV too low. Three more were stopped unfinished.", "properties": {"electron barrier": {"bar": "missed, with an error in a change of substrate of 0.63 eV, against a bar of 0.40 and 1.31 for predicting no change", "least_change_taken_as_resolved": "0.65 eV"}, "hole barrier": {"bar": "missed, with an error in a change of substrate of 0.80 eV, against a bar of 0.40 and 1.71 for predicting no change", "least_change_taken_as_resolved": "0.8 eV"}}, "failed": {"a barrier's change between two metals on one substrate": "an error of 0.44 eV, against a bar of 0.40 and 0.38 for predicting no change", "work of separation": "an error in a change of 1.04 J/m², against a bar of 0.45 and 0.54 for predicting no change"}}, "known_limit": "Against measurements of liquid metals on crystals with a gap, this method's works of separation did worse than predicting no change. They are those of ideal, clean faces, and can be many times the measured ones, above all on diamond, SiC and nitrides.", "warnings": ["Under this face, AlInP₂'s ordered cell has planes with unlike shares of In and Al, where a random alloy's are alike. So its bare levels and the values belong to this ordering and ending, and needn't be the alloy's.", "AlInP₂ is a small ordered cell, which stands for a crystal whose mixed atoms are usually disordered. Its gap and band edges may differ from a random one's by a few tenths of an eV.", "Nothing tests how far the two crystals would react in time, or whether this interface could be grown. Other faces, endings or oxygen contents can give very different values."], "caution": "Some of these results are doubtful; see the notes after them.", "substrate": {"formula": "AlInP2", "space_group": "P-4m2", "lattice_lengths_A": [4.0, 4.0, 5.688], "face": "(100)", "cells_in_the_ending": 1, "outer_planes_before_relaxing": "InP, AlP at 2.0 Å", "on_the_relaxed_bare_face": "each element's outermost atom lies at a depth of 0.0 Å for P, 0.6 Å for In and 2.1 Å for Al", "hse06_gap_eV": 2.19, "r2scan_rvv10_gap_without_spin_orbit_coupling_eV": 1.84, "spin_orbit_coupling_included": true, "bare_ionisation_energy_eV": 5.78, "bare_electron_affinity_eV": 3.59}, "film": {"formula": "Nb3Te", "space_group": "Pm-3n", "lattice_lengths_A": [5.254, 5.254, 5.254], "face": "(100)", "cells_in_the_ending": 1, "outer_planes_before_relaxing": "Nb, Nb₂Te at 1.3 Å, Nb at 2.6 Å", "on_the_relaxed_bare_face": "each element's outermost atom lies at a depth of 0.0 Å for Nb and 1.0 Å for Te", "note": "The lattice lengths are the unstrained crystal's, and the bare levels the strained film's.", "bare_work_function_eV": 3.8}, "fit": "5 cells of Nb₃Te(100) on 6 of AlInP₂(100), with [02-1] along [001], in 136.5 Å² and 220 atoms; the film is strained by +2.1% and −3.2% in the plane and +0.5% along its normal", "values": {"electron_barrier_eV": 1.03, "hole_barrier_eV": 1.16, "work_of_separation_J_per_m2": 2.22, "shortest_distance_across_A": 2.32, "interface_dipole_eV": -0.83}, "standard_errors": {"work_of_separation_J_per_m2": 0.02, "electron_barrier_eV": 0.05, "hole_barrier_eV": 0.05, "interface_dipole_eV": 0.03, "shortest_distance_across_A": 0.09}, "definitions": {"electron_barrier_eV": "The substrate's conduction edge less the Fermi level.", "hole_barrier_eV": "The Fermi level less the substrate's valence edge.", "work_of_separation_J_per_m2": "The energy to part the interface into two relaxed slabs, with the film still strained.", "shortest_distance_across_A": "The shortest distance between an atom of the substrate and one of the film.", "interface_dipole_eV": "How far joining raises the film's levels against the substrate's, from where a common vacuum level puts them.", "standard_errors": "Rough allowances for tied endings, a field in a slab, charge in r²SCAN's bands or a semimetal's gap on the k-mesh. They aren't statistical, and leave out the method's own error."}, "search": ["the learned potential PET-MAD, with D3's dispersion, relaxed 32 placings of 4 pairs of endings, and has a work of separation of 2.27 J/m² for this one", "AlInP₂ ends, before relaxing and in one cell of its face, in InP, AlP at 2.0 Å", "Nb₃Te ends, before relaxing and in one cell of its face, in Nb, Nb₂Te at 1.3 Å, Nb at 2.6 Å", "AlInP₂'s indices are on its ordered cell's axes, and its (100) is the (110) face of its parent zincblende"], "other_endings": ["in the same DFT with AlInP₂ ending in AlP, InP at 2.0 Å, which ranks 0.04 J/m² behind: electron barrier 0.93 eV, hole barrier 1.26 eV, dipole −0.89 eV and work of separation 2.17 J/m², with a bare ionisation energy of 5.94 eV for AlInP₂ and Nb–P nearest across (its joined cell's furthest atom, of P, moved 1.29 Å; less sure, for a rearranged joined cell)", "in the same DFT with AlInP₂ ending in AlP, InP at 2.0 Å and Nb₃Te ending in Nb₂Te, Nb at 1.3 Å, Nb₂Te at 2.6 Å, which ranks 0.57 J/m² behind: electron barrier 1.11 eV, hole barrier 1.08 eV, dipole −0.96 eV and work of separation 1.57 J/m², with a bare ionisation energy of 5.94 eV for AlInP₂, a bare work function of 3.91 eV for Nb₃Te and Nb–P nearest across (its joined cell's furthest atom, of P, moved 1.29 Å; less sure, for a rearranged joined cell)", "another pair of endings ties with the first, in this ranking or in the potential's alone, so its values could have come first"], "bonding": "shortest distance across 2.32 Å (Nb–P, the film's atom first); contacts within 1.17 times their covalent radii and 0.7 Å of both atoms' shortest: Nb–P 10.3 per nm² at 2.32–3.03 Å, Nb–In 11.0 per nm² at 2.77–3.36 Å, Te–In 0.7 per nm² at 3.20 Å", "structure": {"cell_A": [[0.0, 11.376, 0.0], [-11.999, 0.0, 0.0], [0.0, 0.0, 44.8]], "symbols": "Al P In P Al P In P Al P In P Al P In P Al P In P Al P In P Al P In P Al P In P Al P In P Al P In P Al P In P Al P In P Al P In P Al P In P Al P In P Al P In P Al P In P Al P In P Al P In P Al P In P Al P In P Al P In P Al P In P Al P In P Al P In P Al P In P Al P In P Al P In P Al P In P Al P In P Nb Nb Te Nb Nb Nb Te Nb Nb Nb Te Nb Nb Nb Te Nb Nb Nb Te Nb Nb Nb Te Nb Nb Nb Te Nb Nb Nb Te Nb Nb Nb Te Nb Nb Nb Te Nb Nb Nb Te Nb Nb Nb Te Nb Nb Nb Te Nb Nb Nb Te Nb Nb Nb Te Nb Nb Nb Te Nb Nb Nb Te Nb Nb Nb Te Nb Nb Nb Te Nb Nb Nb Te Nb Nb Nb Te Nb Nb Nb Te Nb Nb Nb Te Nb Nb Nb Te Nb Nb Nb Te Nb", "substrate_atoms": 120, "positions_from_the_learned_potential_A": [[-6.0, 2.47, 7.18], [-8.0, 1.45, 6.5], [-8.0, 0.02, 8.63], [-6.0, 4.16, 8.8], [-6.0, 2.83, 10.77], [-8.0, 1.53, 10.71], [-8.0, 0.0, 12.74], [-6.0, 4.14, 12.74], [-6.0, 2.84, 14.74], [-8.0, 1.55, 14.74], [-8.0, 0.0, 16.74], [-6.0, 4.14, 16.74], [-6.0, 2.84, 18.74], [-8.0, 1.55, 18.74], [-8.03, 0.02, 20.76], [-5.99, 4.03, 20.88], [-6.02, 2.69, 22.93], [-8.09, 1.44, 22.86], [-9.22, 0.16, 24.88], [-6.08, 3.48, 25.24], [-6.0, 8.16, 7.18], [-8.0, 7.14, 6.5], [-8.0, 5.71, 8.63], [-6.0, 9.85, 8.8], [-6.0, 8.52, 10.77], [-8.0, 7.21, 10.71], [-8.0, 5.69, 12.74], [-6.0, 9.83, 12.74], [-6.0, 8.53, 14.74], [-8.0, 7.24, 14.74], [-8.0, 5.69, 16.74], [-6.0, 9.83, 16.74], [-6.0, 8.53, 18.74], [-8.0, 7.24, 18.74], [-7.92, 5.66, 20.71], [-6.0, 9.92, 20.62], [-6.02, 8.77, 22.64], [-7.86, 7.27, 22.63], [-7.64, 6.14, 24.86], [-5.88, 10.03, 24.62], [-2.0, 2.47, 7.18], [-4.0, 1.45, 6.5], [-4.0, 0.02, 8.63], [-2.0, 4.16, 8.8], [-2.0, 2.83, 10.77], [-4.0, 1.53, 10.71], [-4.0, 0.0, 12.74], [-2.0, 4.14, 12.74], [-2.0, 2.84, 14.74], [-4.0, 1.55, 14.74], [-4.0, 0.0, 16.74], [-2.0, 4.14, 16.74], [-2.0, 2.84, 18.74], [-4.0, 1.55, 18.74], [-3.98, 0.0, 20.73], [-2.04, 4.24, 20.61], [-2.0, 2.87, 22.49], [-3.93, 1.51, 22.74], [-3.83, 0.22, 24.95], [-2.13, 4.23, 24.34], [-2.0, 8.16, 7.18], [-4.0, 7.14, 6.5], [-4.0, 5.71, 8.63], [-2.0, 9.85, 8.8], [-2.0, 8.52, 10.77], [-4.0, 7.21, 10.71], [-4.0, 5.69, 12.74], [-2.0, 9.83, 12.74], [-2.0, 8.53, 14.74], [-4.0, 7.24, 14.74], [-4.0, 5.69, 16.74], [-2.0, 9.83, 16.74], [-2.0, 8.53, 18.74], [-4.0, 7.24, 18.74], [-4.08, 5.74, 20.82], [-2.01, 9.8, 20.81], [-2.02, 8.5, 22.84], [-4.11, 7.38, 22.86], [-4.35, 5.4, 24.63], [-2.16, 8.93, 25.29], [-10.0, 2.47, 7.18], [-0.0, 1.45, 6.5], [-12.0, 0.02, 8.63], [-10.0, 4.16, 8.8], [-10.0, 2.83, 10.77], [-12.0, 1.53, 10.71], [0.0, 0.0, 12.74], [-10.0, 4.14, 12.74], [-10.0, 2.84, 14.74], [0.0, 1.55, 14.74], [0.0, 0.0, 16.74], [-10.0, 4.14, 16.74], [-10.0, 2.84, 18.74], [0.0, 1.55, 18.74], [-11.98, 11.31, 20.75], [-9.98, 4.25, 20.57], [-9.95, 2.89, 22.44], [-11.97, 1.66, 22.65], [-11.56, 2.05, 25.15], [-9.89, 4.42, 24.19], [-10.0, 8.16, 7.18], [-0.0, 7.14, 6.5], [-12.0, 5.71, 8.63], [-10.0, 9.85, 8.8], [-10.0, 8.52, 10.77], [-12.0, 7.21, 10.71], [0.0, 5.69, 12.74], [-10.0, 9.83, 12.74], [-10.0, 8.53, 14.74], [0.0, 7.24, 14.74], [0.0, 5.69, 16.74], [-10.0, 9.83, 16.74], [-10.0, 8.53, 18.74], [0.0, 7.24, 18.74], [-0.02, 5.74, 20.76], [-9.98, 9.79, 20.79], [-9.92, 8.42, 22.78], [-0.01, 7.27, 22.77], [-0.26, 5.86, 24.86], [-9.81, 9.09, 25.03], [-1.75, 7.55, 37.91], [-0.48, 5.17, 37.91], [-10.71, 7.5, 38.3], [-11.91, 9.77, 36.9], [-11.91, 6.95, 35.52], [-9.52, 8.05, 35.52], [-2.31, 8.64, 35.38], [-11.91, 9.78, 34.21], [-1.7, 7.51, 32.85], [-0.53, 5.22, 32.85], [-10.71, 7.5, 32.85], [-11.91, 9.77, 31.53], [-11.91, 6.95, 30.23], [-9.51, 8.05, 30.21], [-2.33, 8.63, 30.19], [-11.89, 9.77, 28.88], [-1.67, 7.57, 27.52], [-0.52, 5.23, 27.74], [-10.72, 7.47, 27.65], [-11.92, 9.75, 26.24], [-8.95, 9.83, 37.91], [-7.68, 7.45, 37.91], [-5.91, 9.77, 38.3], [-7.12, 0.67, 36.9], [-7.11, 9.22, 35.52], [-4.72, 10.33, 35.52], [-9.51, 10.91, 35.38], [-7.11, 0.67, 34.21], [-8.9, 9.78, 32.85], [-7.73, 7.49, 32.85], [-5.91, 9.78, 32.85], [-7.12, 0.67, 31.51], [-7.12, 9.22, 30.21], [-4.73, 10.32, 30.21], [-9.5, 10.91, 30.21], [-7.11, 0.69, 28.82], [-8.97, 9.79, 27.49], [-7.79, 7.45, 27.61], [-6.0, 9.76, 27.63], [-6.66, 0.81, 26.13], [-11.35, 3.0, 37.91], [-10.08, 0.62, 37.91], [-8.31, 2.95, 38.3], [-9.51, 5.22, 36.9], [-9.51, 2.4, 35.52], [-7.12, 3.5, 35.52], [-11.91, 4.09, 35.38], [-9.51, 5.23, 34.21], [-11.3, 2.96, 32.85], [-10.13, 0.67, 32.85], [-8.31, 2.95, 32.85], [-9.49, 5.24, 31.56], [-9.5, 2.39, 30.24], [-7.11, 3.51, 30.18], [-11.91, 4.09, 30.31], [-9.49, 5.2, 29.01], [-11.38, 2.97, 27.79], [-10.14, 0.67, 27.62], [-8.35, 2.93, 27.58], [-9.85, 5.03, 26.42], [-6.55, 5.28, 37.91], [-5.28, 2.9, 37.91], [-3.51, 5.22, 38.3], [-4.72, 7.5, 36.9], [-4.71, 4.67, 35.52], [-2.32, 5.78, 35.52], [-7.11, 6.36, 35.38], [-4.71, 7.5, 34.21], [-6.5, 5.23, 32.85], [-5.33, 2.94, 32.85], [-3.51, 5.22, 32.85], [-4.72, 7.5, 31.47], [-4.71, 4.69, 30.19], [-2.32, 5.79, 30.24], [-7.08, 6.37, 30.19], [-4.72, 7.5, 28.73], [-6.51, 5.23, 27.43], [-5.25, 2.95, 27.61], [-3.43, 5.26, 27.6], [-4.57, 8.1, 25.79], [-4.15, 0.73, 37.91], [-2.88, 9.72, 37.91], [-1.11, 0.67, 38.3], [-2.32, 2.95, 36.9], [-2.31, 0.12, 35.52], [-11.92, 1.23, 35.52], [-4.71, 1.81, 35.38], [-2.31, 2.95, 34.21], [-4.1, 0.68, 32.85], [-2.93, 9.77, 32.85], [-1.11, 0.67, 32.85], [-2.32, 2.95, 31.56], [-2.32, 0.11, 30.26], [-11.91, 1.21, 30.25], [-4.73, 1.82, 30.27], [-2.31, 2.95, 28.97], [-4.11, 0.71, 27.72], [-2.97, 9.77, 27.6], [-1.13, 0.61, 27.64], [-2.27, 2.85, 26.41]], "relaxed_positions_A": [[-6.0, 2.47, 7.18], [-8.0, 1.45, 6.5], [-8.0, 0.02, 8.63], [-6.0, 4.16, 8.8], [-6.0, 2.83, 10.77], [-8.0, 1.53, 10.71], [-8.0, 0.0, 12.74], [-6.0, 4.14, 12.74], [-6.0, 2.84, 14.74], [-8.0, 1.55, 14.74], [-8.0, 0.0, 16.74], [-6.0, 4.14, 16.74], [-6.0, 2.84, 18.74], [-8.0, 1.55, 18.74], [-8.04, 0.04, 20.78], [-5.97, 4.01, 20.89], [-5.96, 2.68, 22.97], [-8.06, 1.49, 22.88], [-9.25, 0.21, 24.87], [-6.17, 3.44, 25.3], [-6.0, 8.16, 7.18], [-8.0, 7.14, 6.5], [-8.0, 5.71, 8.63], [-6.0, 9.85, 8.8], [-6.0, 8.52, 10.77], [-8.0, 7.21, 10.71], [-8.0, 5.69, 12.74], [-6.0, 9.83, 12.74], [-6.0, 8.53, 14.74], [-8.0, 7.24, 14.74], [-8.0, 5.69, 16.74], [-6.0, 9.83, 16.74], [-6.0, 8.53, 18.74], [-8.0, 7.24, 18.74], [-7.89, 5.64, 20.73], [-6.02, 9.95, 20.59], [-6.06, 8.81, 22.61], [-7.91, 7.32, 22.61], [-7.76, 6.8, 25.05], [-5.98, 10.07, 24.59], [-2.0, 2.47, 7.18], [-4.0, 1.45, 6.5], [-4.0, 0.02, 8.63], [-2.0, 4.16, 8.8], [-2.0, 2.83, 10.77], [-4.0, 1.53, 10.71], [-4.0, 0.0, 12.74], [-2.0, 4.14, 12.74], [-2.0, 2.84, 14.74], [-4.0, 1.55, 14.74], [-4.0, 0.0, 16.74], [-2.0, 4.14, 16.74], [-2.0, 2.84, 18.74], [-4.0, 1.55, 18.74], [-3.98, 0.01, 20.74], [-2.05, 4.22, 20.64], [-2.01, 2.87, 22.55], [-3.9, 1.44, 22.8], [-3.84, 0.1, 25.0], [-2.23, 4.28, 24.37], [-2.0, 8.16, 7.18], [-4.0, 7.14, 6.5], [-4.0, 5.71, 8.63], [-2.0, 9.85, 8.8], [-2.0, 8.52, 10.77], [-4.0, 7.21, 10.71], [-4.0, 5.69, 12.74], [-2.0, 9.83, 12.74], [-2.0, 8.53, 14.74], [-4.0, 7.24, 14.74], [-4.0, 5.69, 16.74], [-2.0, 9.83, 16.74], [-2.0, 8.53, 18.74], [-4.0, 7.24, 18.74], [-4.08, 5.74, 20.83], [-2.02, 9.81, 20.81], [-2.06, 8.49, 22.83], [-4.17, 7.4, 22.85], [-4.51, 5.43, 24.64], [-2.17, 8.91, 25.29], [-10.0, 2.47, 7.18], [-0.0, 1.45, 6.5], [-12.0, 0.02, 8.63], [-10.0, 4.16, 8.8], [-10.0, 2.83, 10.77], [-12.0, 1.53, 10.71], [0.0, 0.0, 12.74], [-10.0, 4.14, 12.74], [-10.0, 2.84, 14.74], [0.0, 1.55, 14.74], [0.0, 0.0, 16.74], [-10.0, 4.14, 16.74], [-10.0, 2.84, 18.74], [0.0, 1.55, 18.74], [-12.01, 11.35, 20.78], [-9.98, 4.26, 20.56], [-9.96, 2.91, 22.43], [-11.97, 1.66, 22.73], [-11.41, 2.28, 25.18], [-9.92, 4.49, 24.14], [-10.0, 8.16, 7.18], [-0.0, 7.14, 6.5], [-12.0, 5.71, 8.63], [-10.0, 9.85, 8.8], [-10.0, 8.52, 10.77], [-12.0, 7.21, 10.71], [0.0, 5.69, 12.74], [-10.0, 9.83, 12.74], [-10.0, 8.53, 14.74], [0.0, 7.24, 14.74], [0.0, 5.69, 16.74], [-10.0, 9.83, 16.74], [-10.0, 8.53, 18.74], [0.0, 7.24, 18.74], [-0.04, 5.72, 20.77], [-10.0, 9.82, 20.76], [-9.98, 8.45, 22.71], [-0.05, 7.26, 22.77], [-0.33, 5.92, 24.91], [-9.85, 9.15, 24.96], [-1.71, 7.55, 37.96], [-0.44, 5.17, 37.96], [-10.67, 7.5, 38.35], [-11.87, 9.77, 36.95], [-11.87, 6.95, 35.57], [-9.47, 8.05, 35.57], [-2.27, 8.64, 35.43], [-11.87, 9.77, 34.26], [-1.66, 7.51, 32.9], [-0.48, 5.22, 32.9], [-10.67, 7.5, 32.9], [-11.87, 9.76, 31.58], [-11.87, 6.95, 30.27], [-9.48, 8.06, 30.25], [-2.29, 8.63, 30.21], [-11.86, 9.75, 28.95], [-1.59, 7.55, 27.52], [-0.48, 5.2, 27.76], [-10.68, 7.45, 27.65], [-11.89, 9.7, 26.29], [-8.91, 9.83, 37.96], [-7.64, 7.45, 37.96], [-5.87, 9.77, 38.35], [-7.07, 0.67, 36.95], [-7.07, 9.22, 35.57], [-4.67, 10.33, 35.57], [-9.47, 10.91, 35.43], [-7.07, 0.67, 34.26], [-8.86, 9.78, 32.9], [-7.68, 7.49, 32.9], [-5.87, 9.77, 32.9], [-7.08, 0.67, 31.55], [-7.07, 9.22, 30.24], [-4.69, 10.32, 30.24], [-9.46, 10.89, 30.23], [-7.07, 0.68, 28.82], [-8.97, 9.75, 27.46], [-7.72, 7.44, 27.79], [-5.94, 9.78, 27.62], [-6.71, 0.94, 26.05], [-11.31, 3.0, 37.96], [-10.04, 0.62, 37.96], [-8.27, 2.95, 38.35], [-9.47, 5.22, 36.95], [-9.47, 2.4, 35.57], [-7.07, 3.5, 35.57], [-11.87, 4.08, 35.43], [-9.47, 5.22, 34.26], [-11.26, 2.96, 32.9], [-10.08, 0.67, 32.9], [-8.27, 2.95, 32.9], [-9.45, 5.23, 31.6], [-9.45, 2.37, 30.26], [-7.07, 3.5, 30.22], [-11.87, 4.09, 30.36], [-9.44, 5.2, 29.04], [-11.34, 2.96, 27.87], [-10.09, 0.65, 27.63], [-8.32, 2.95, 27.59], [-9.8, 5.03, 26.39], [-6.51, 5.28, 37.96], [-5.24, 2.9, 37.96], [-3.47, 5.22, 38.35], [-4.67, 7.5, 36.95], [-4.67, 4.67, 35.57], [-2.27, 5.77, 35.57], [-7.07, 6.36, 35.43], [-4.67, 7.5, 34.26], [-6.46, 5.23, 32.9], [-5.28, 2.94, 32.9], [-3.47, 5.22, 32.9], [-4.66, 7.51, 31.53], [-4.66, 4.66, 30.24], [-2.28, 5.78, 30.27], [-7.02, 6.35, 30.27], [-4.67, 7.49, 28.8], [-6.44, 5.23, 27.39], [-5.21, 2.93, 27.62], [-3.4, 5.25, 27.64], [-4.65, 8.16, 25.74], [-4.11, 0.73, 37.96], [-2.84, 9.72, 37.96], [-1.07, 0.67, 38.35], [-2.27, 2.95, 36.95], [-2.27, 0.12, 35.57], [-11.87, 1.22, 35.57], [-4.67, 1.81, 35.43], [-2.27, 2.95, 34.26], [-4.06, 0.68, 32.9], [-2.88, 9.77, 32.9], [-1.07, 0.67, 32.9], [-2.3, 2.95, 31.61], [-2.27, 0.11, 30.28], [-11.88, 1.2, 30.29], [-4.7, 1.81, 30.3], [-2.27, 2.95, 29.03], [-4.04, 0.74, 27.76], [-2.97, 9.78, 27.6], [-1.07, 0.59, 27.62], [-2.18, 2.91, 26.46]], "largest_force_eV_per_A": 0.047}, "notes_on_the_results": {"warnings": ["The joined cell has rearranged, moving an atom of In in AlInP₂ by 2.4 Å, and another search could end elsewhere."]}, "run_times": ["structure search with the learned potential PET-MAD and D3 (220 atoms): 905 s on 16 vCPUs (AMD EPYC).", "r²SCAN+rVV10 potentials and edges of a bulk crystal in our DFT code (4 atoms): 5 s on 16 vCPUs (AMD EPYC).", "HSE06 band edges of a bulk crystal in our DFT code (4 atoms): 7 s on 16 vCPUs (AMD EPYC).", "r²SCAN+rVV10 relaxation of a slab in our DFT code, 7 runs (100 to 220 atoms): 72 to 1,623 s each on 16 vCPUs (AMD EPYC, Intel Xeon).", "r²SCAN+rVV10 single point of a slab in our DFT code, 3 runs (220 atoms): 681 to 890 s each on 60 vCPUs (Intel Xeon).", "r²SCAN+rVV10 single point of a slab in our DFT code, 4 runs (100 to 120 atoms): 142 to 305 s each on 16 vCPUs (AMD EPYC, Intel Xeon)."]}